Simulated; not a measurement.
{"formula": "Na2RhH2F8", "space_group": "C2/m", "property": "Bader charges", "method": {"name": "r²SCAN, with Bader's analysis of the density", "program": "our DFT code", "known_error": "In our tests on over 100 crystals, our DFT code's and VASP's mean charges of an element differed by 0.01 e in the median, and by about 0.3 e at most, in perchlorates, where our DFT code's match a calculation with all the electrons."}, "notes": ["Sites are numbered by element in the order of the structure's list, and are given only where an element's atoms differ by 0.05 e or more.", "A Bader charge is not an oxidation state: in a salt it's usually smaller, and in an alloy it also counts how the atoms share the space.", "Our own script averages the atoms' charges, and gives any maximum of the density on a bond between two like atoms of a non-metal or metalloid to those atoms.", "The remaining notes are on the crystal's structure and ground state.", "r²SCAN can choose the wrong magnetic order, or give one to a crystal that really has none."], "caution": "The crystal's structure or ground state is in some doubt; see the notes after the results.", "structure": {"cell": {"a": 7.382, "b": 7.987, "c": 5.441, "beta": 114.49}, "sites": [["Na", "4g", 0, 0.2633, 0], ["Rh", "2c", 0, 0, 0.5], ["H", "4i", 0.351, 0, 0.2787], ["F", "4i", 0.1438, 0, 0.2669], ["F", "4i", 0.4645, 0, 0.2341], ["F", "8j", 0.1642, 0.1681, 0.7329]], "relaxed_in": "r²SCAN", "starting_structure": "a guess, made by putting other elements into another crystal's structure, and relaxing or resizing it with learned potentials"}, "values": {"mean_charges_e": {"Na": 0.92, "Rh": 2.03, "H": 0.76, "F": -0.67}, "charges_of_unlike_sites_e": {"F1": -0.67, "F2": -0.78, "F3": -0.62}, "mean_basin_volumes_Å3": {"Na": 8.1, "Rh": 10.6, "H": 0.9, "F": 14.7}}, "ground_state": {"method": "r²SCAN", "program": "our DFT code", "energy_above_hull_meV_per_atom": 0, "magnetic_order": "ferromagnetic", "kind_of_order_is_decided_in_this_method": false}, "notes_on_the_results": {"notes": ["The remaining notes are on the crystal's structure and ground state.", "The magnetic order is undecided, since the lowest states are too close to rank with confidence.", "The gap depends on the order: in r²SCAN and on the same k-points, another state, with opposed spins and no net moment, has a gap that is 0.07 eV wider.", "Without a U, the gap in r²SCAN of a compound with moments on an open d shell can be several times too narrow.", "The ground state leaves out spin–orbit coupling, which is strong on Rh, and can change or remove the moments, and with them the order and any gap."]}, "run_times": {"this_property": ["Our DFT code, r²SCAN single point with Bader charges (13 atoms, 294 k-points, spin-polarised): 30 s on 16 vCPUs (Intel Xeon)."]}}